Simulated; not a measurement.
{"subject": "Diffusion of Cu's own atoms along the Σ27 (115)[1-10] symmetric tilt boundary of Cu (fcc)", "series": ["Solutes and the host's own atoms diffusing along the Σ27 (115)[1-10] symmetric tilt boundary of Cu (fcc), in which the moving element changes", "Diffusion of the host's own atoms along grain boundaries of Cu (fcc), in which the boundary changes", "Diffusion of the host's own atoms along the Σ27 (115)[1-10] symmetric tilt boundary of metals, in which the host changes"], "method": "Plane-wave PAW r²SCAN, at a cutoff of 450 eV, with no spin–orbit coupling, zero-point energy, tunnelling or entropy. The periodic cell has 216 sites and one defect, 7.6 Å from its images. Its size is fixed, as are the atoms at its second boundary, 12.5 Å away. The perfect crystal's cell has 108 sites, and meshes that are about as dense. A learned potential proposed the defect's forms and the hops between them, some of several atoms at once, within about 4.5 Å of the boundary. An optimiser of ours then relaxed on r²SCAN's forces the forms that might be lowest, and the forms and saddles of the lowest routes, aiming at 0.03 eV/Å, on 3 k-points and with a Gaussian smearing of 0.25 eV. Those runs had no spin. Each relaxed hop was traced from end to end, in steps that move no atom by more than about 1 Å, so a short one may have no points but its ends and its top. No frequencies were calculated. Each energy is a single point on 24 k-points, with a search for lower electronic states, extrapolated from a smearing of 0.15 eV. There the program solves a few k-points and interpolates to the rest, and the search's trials take a coarser mesh. The other methods are such single points on r²SCAN's deciding structures, on 24 k-points, scaled to their own volume of Cu: PBEsol (360 eV, lengths × 0.9964) and RPBE (360 eV, lengths × 1.0269). Lengths, charges and moments are r²SCAN's. A route is a chain of hops that carries the defect on without end, at least partly along the named direction, and its migration barrier is its highest point over that defect's lowest form. An activation energy adds the cost of forming that defect, with the host's atoms taken from or given to the perfect crystal.", "known_errors": "In random cases without a gap, a second search, twice as hard and on another potential, changed the easiest direction's value by 0.03 eV on average (2% of the mean value), and by over 0.1 eV in 4 of 32, and the other direction's by 0.02 eV on average (1% of the mean value), and by over 0.1 eV in 3 of 32. In tests, mostly of metals' grain boundaries, a new search in a cell of about twice the area changed the easiest direction's value by 0.15 eV on average (8% of the mean value), and by over 0.1 eV in 7 of 12, and the other direction's by 0.13 eV on average (6% of the mean value), and by over 0.1 eV in 3 of 11. One ordered boundary or interface at 0 K isn't a real one, which is more disordered and has many routes.", "lab_check": "This sort missed its lab check, of activation energies in metals. Differences between guests in one metal were off by 0.41 eV, or 148% of their measured size. Differences between metals' self-diffusion were off by 0.50 eV, or 54% of their measured size. Most guests' measurements are of the triple product, which includes segregation, and were compared with the route's top over the guest in the perfect crystal. The median of three of our higher-energy boundaries stood for a polycrystal. Each was taken in its easiest direction, though a real polycrystal needs the harder ones too.", "clean_boundary": {"method": "r²SCAN", "crystal": "fcc", "sigma": 27, "disorientation_deg": 31.59, "energy_J_m2": 0.767, "excess_volume_A": 0.1, "work_of_separation_J_m2": 3.08, "roomiest_hole_radius_A": 1.9, "roomiest_hole_radius_in_the_bulk_A": 1.79, "repeat_in_coincidence_cells": 2, "found_by": "A search of 4,129 trials on interatomic potentials, ranked by the learned PET-MAD, varied the grains' slide, the boundary's number of atoms and its repeat, at the crystal's composition. r²SCAN relaxed the lowest candidates, and this is the lowest of those that ended soundly, or the simplest that ties with it. Another form lies within 3% of its energy."}, "doubts": ["Some of these results are doubtful; see the notes after them."], "in_the_perfect_crystal": [{"defect": "the Cu vacancy", "searched": {"PET-MAD": {"starts": 5, "forms": 1, "paths": 1}, "r²SCAN": {"forms": 1, "paths": 1}}, "forms": [{"form": "A", "emptiest_Cu_site_before_it_was_emptied": {"neighbours_A": {"Cu": [2.53, 2.53, 2.53, 2.53, 2.53, 2.53, 2.53, 2.53, 2.53, 2.53, 2.53, 2.53]}, "next_atom_beyond_those_A": 3.58, "Voronoi_volume_A3": 11.4}, "nearest_atom_to_that_site_now_A": 2.5, "over_the_lowest_form_eV": {"r²SCAN": 0.0}}], "formation_energy_eV": {"r²SCAN": 1.16, "PBEsol": 1.26, "RPBE": 1.01}, "main_hops": [{"hop": 1, "between_forms": ["A", "A"], "atoms_that_move_A": [["Cu", 2.47]], "Cu_at_the_top": {"neighbours_A": {"Cu": [2.34, 2.34, 2.34, 2.34, 2.71, 2.72, 2.72, 2.72]}, "next_atom_beyond_those_A": 3.31, "Voronoi_volume_A3": 14.4, "Bader_charge_e": 0.08}, "top_over_its_two_ends_eV": {"r²SCAN": [0.8, 0.8]}, "top_over_the_lowest_form_eV": {"r²SCAN": 0.8}}], "lowest_route_in_any_direction": {"hops_in_a_repeat": 1, "repeat_A": 2.53, "highest_hop": 1, "migration_barrier_eV": {"r²SCAN": 0.8, "PBEsol": 0.81, "RPBE": 0.69}}}, {"defect": "the Cu interstitial", "searched": {"PET-MAD": {"starts": 36, "forms": 2, "paths": 381}, "r²SCAN": {"forms": 1, "paths": 1, "further_tops_looked_at": 4}}, "forms": [{"form": "A", "Cu_atom_farthest_off_a_site": {"neighbours_A": {"Cu": [2.1, 2.23, 2.23, 2.23, 2.23, 2.5, 2.64, 2.64, 2.64, 2.64]}, "next_atom_beyond_those_A": 3.61, "Voronoi_volume_A3": 10.1, "from_the_nearest_Cu_site_A": 1.05, "Bader_charge_e": -0.12}, "host_atoms_well_off_their_sites": 2, "over_the_lowest_form_eV": {"r²SCAN": 0.0}}], "formation_energy_eV": {"r²SCAN": 3.5, "PBEsol": 3.62, "RPBE": 3.05}, "main_hops": [{"hop": 1, "between_forms": ["A", "A"], "atoms_that_move_A": [["Cu", 1.7], ["Cu", 1.7], ["Cu", 1.02], ["Cu", 1.01]], "Cu_at_the_top": {"neighbours_A": {"Cu": [2.13, 2.14, 2.21, 2.21, 2.32, 2.32, 2.59, 2.59]}, "next_atom_beyond_those_A": 3.11, "Voronoi_volume_A3": 10.1, "Bader_charge_e": -0.12}, "top_over_its_two_ends_eV": {"r²SCAN": [0.13, 0.13]}, "top_over_the_lowest_form_eV": {"r²SCAN": 0.13}}], "lowest_route_in_any_direction": {"hops_in_a_repeat": 2, "repeat_A": 7.15, "highest_hop": 1, "migration_barrier_eV": {"r²SCAN": 0.13, "PBEsol": 0.14, "RPBE": 0.12}}}], "at_the_boundary": [{"defect": "the Cu vacancy", "searched": {"PET-MAD": {"starts": 45, "forms": 14, "paths": 52}, "r²SCAN": {"forms": 9, "paths": 8, "further_tops_looked_at": 4}}, "forms": [{"form": "A", "emptiest_Cu_site_before_it_was_emptied": {"height_A": 3.82, "neighbours_A": {"Cu": [2.41, 2.45, 2.46, 2.46, 2.47, 2.47, 2.47, 2.49, 2.49, 2.53, 2.53]}, "next_atom_beyond_those_A": 3.49, "Voronoi_volume_A3": 11.2}, "nearest_atom_to_that_site_now_A": 2.3, "over_the_lowest_form_eV": {"r²SCAN": 0.0}}, {"form": "B", "emptiest_Cu_site_before_it_was_emptied": {"height_A": 0.72, "neighbours_A": {"Cu": [2.41, 2.41, 2.43, 2.43, 2.53, 2.53, 2.53, 2.53, 2.56, 2.56, 2.57, 2.86]}, "next_atom_beyond_those_A": 3.36, "Voronoi_volume_A3": 11.3}, "nearest_atom_to_that_site_now_A": 2.28, "over_the_lowest_form_eV": {"r²SCAN": 0.05}}, {"form": "C", "emptiest_Cu_site_before_it_was_emptied": {"height_A": 1.4, "neighbours_A": {"Cu": [2.47, 2.47, 2.47, 2.48, 2.48, 2.48, 2.49, 2.49, 2.51, 2.53, 2.53]}, "next_atom_beyond_those_A": 3.36, "Voronoi_volume_A3": 11.5}, "nearest_atom_to_that_site_now_A": 2.38, "over_the_lowest_form_eV": {"r²SCAN": 0.06}}, {"form": "D", "emptiest_Cu_site_before_it_was_emptied": {"height_A": 3.09, "neighbours_A": {"Cu": [2.41, 2.48, 2.48, 2.48, 2.49, 2.49, 2.49, 2.52, 2.52, 2.53, 2.53]}, "next_atom_beyond_those_A": 3.35, "Voronoi_volume_A3": 11.5}, "nearest_atom_to_that_site_now_A": 2.28, "over_the_lowest_form_eV": {"r²SCAN": 0.06}}, {"form": "E", "emptiest_Cu_site_before_it_was_emptied": {"height_A": 2.29, "neighbours_A": {"Cu": [2.43, 2.43, 2.46, 2.46, 2.48, 2.48, 2.51, 2.51, 2.52, 2.53, 2.53, 2.64]}, "next_atom_beyond_those_A": 3.57, "Voronoi_volume_A3": 11.0}, "nearest_atom_to_that_site_now_A": 2.28, "over_the_lowest_form_eV": {"r²SCAN": 0.08}}, {"form": "F", "emptiest_Cu_site_before_it_was_emptied": {"height_A": 0.96, "neighbours_A": {"Cu": [2.41, 2.41, 2.47, 2.47, 2.49, 2.49, 2.53, 2.53, 2.59, 2.59, 2.7, 2.7]}, "next_atom_beyond_those_A": 3.22, "Voronoi_volume_A3": 11.4}, "nearest_atom_to_that_site_now_A": 2.29, "over_the_lowest_form_eV": {"r²SCAN": 0.16}}, {"form": "G", "emptiest_Cu_site_before_it_was_emptied": {"height_A": 4.17, "neighbours_A": {"Cu": [2.45, 2.45, 2.48, 2.48, 2.52, 2.52, 2.53, 2.53, 2.53, 2.53, 2.68, 2.73]}, "next_atom_beyond_those_A": 3.32, "Voronoi_volume_A3": 11.4}, "nearest_atom_to_that_site_now_A": 2.35, "over_the_lowest_form_eV": {"r²SCAN": 0.2}}, {"form": "H", "emptiest_Cu_site_before_it_was_emptied": {"height_A": 1.01, "neighbours_A": {"Cu": [2.5, 2.5, 2.51, 2.52, 2.52, 2.53, 2.53, 2.57, 2.64, 2.64, 2.7, 2.7]}, "next_atom_beyond_those_A": 3.38, "Voronoi_volume_A3": 12.0}, "nearest_atom_to_that_site_now_A": 2.41, "over_the_lowest_form_eV": {"r²SCAN": 0.28}}], "formation_energy_eV": {"r²SCAN": 0.86, "PBEsol": 0.95, "RPBE": 0.75}, "main_hops": [{"hop": 1, "between_forms": ["D", "D"], "atoms_that_move_A": [["Cu", 2.5]], "Cu_at_the_top": {"height_A": 2.95, "neighbours_A": {"Cu": [2.3, 2.37, 2.38, 2.51, 2.51, 2.55, 2.56, 2.73, 2.74]}, "next_atom_beyond_those_A": 3.24, "Voronoi_volume_A3": 13.7, "Bader_charge_e": 0.06}, "top_over_its_two_ends_eV": {"r²SCAN": [0.3, 0.3]}, "top_over_the_lowest_form_eV": {"r²SCAN": 0.36}}, {"hop": 2, "between_forms": ["C", "F"], "atoms_that_move_A": [["Cu", 2.32]], "Cu_at_the_top": {"height_A": 1.06, "neighbours_A": {"Cu": [2.33, 2.4, 2.41, 2.42, 2.61, 2.67, 2.72, 2.85]}, "next_atom_beyond_those_A": 3.05, "Voronoi_volume_A3": 14.3, "Bader_charge_e": 0.08}, "top_over_its_two_ends_eV": {"r²SCAN": [0.55, 0.44]}, "top_over_the_lowest_form_eV": {"r²SCAN": 0.61}}, {"hop": 3, "between_forms": ["D", "F"], "atoms_that_move_A": [["Cu", 2.4]], "Cu_at_the_top": {"height_A": 2.06, "neighbours_A": {"Cu": [2.32, 2.37, 2.37, 2.43, 2.55, 2.6, 2.61]}, "next_atom_beyond_those_A": 2.94, "Voronoi_volume_A3": 14.0, "Bader_charge_e": 0.07}, "top_over_its_two_ends_eV": {"r²SCAN": [0.59, 0.49]}, "top_over_the_lowest_form_eV": {"r²SCAN": 0.65}}, {"hop": 4, "between_forms": ["B", "E"], "atoms_that_move_A": [["Cu", 2.21]], "Cu_at_the_top": {"height_A": 1.57, "neighbours_A": {"Cu": [2.27, 2.32, 2.38, 2.41, 2.53, 2.69, 2.74, 2.76]}, "next_atom_beyond_those_A": 3.06, "Voronoi_volume_A3": 13.7, "Bader_charge_e": 0.08}, "top_over_its_two_ends_eV": {"r²SCAN": [0.61, 0.58]}, "top_over_the_lowest_form_eV": {"r²SCAN": 0.66}}, {"hop": 5, "between_forms": ["A", "E"], "atoms_that_move_A": [["Cu", 2.35]], "Cu_at_the_top": {"height_A": 3.05, "neighbours_A": {"Cu": [2.29, 2.34, 2.34, 2.41, 2.5, 2.56, 2.69]}, "next_atom_beyond_those_A": 2.94, "Voronoi_volume_A3": 13.6, "Bader_charge_e": 0.07}, "top_over_its_two_ends_eV": {"r²SCAN": [0.67, 0.59]}, "top_over_the_lowest_form_eV": {"r²SCAN": 0.67}}], "lowest_route_along_[1-10]": {"hops_in_a_repeat": 1, "repeat_A": {"[1-10]": 2.53, "[55-2]": 0.0}, "highest_hop": 1, "migration_barrier_eV": {"r²SCAN": 0.36, "PBEsol": 0.37, "RPBE": 0.3}}, "lowest_route_along_[55-2]": {"hops_in_a_repeat": 14, "repeat_A": {"[1-10]": 10.11, "[55-2]": 13.14}, "highest_hop": 5, "migration_barrier_eV": {"r²SCAN": 0.67, "PBEsol": 0.66, "RPBE": 0.57}}}, {"defect": "the Cu interstitial", "searched": {"PET-MAD": {"starts": 122, "forms": 5, "paths": 80}, "r²SCAN": {"forms": 4, "paths": 3, "further_tops_looked_at": 6}}, "forms": [{"form": "A", "Cu_atom_farthest_off_a_site": {"height_A": 0.16, "neighbours_A": {"Cu": [2.23, 2.24, 2.26, 2.33, 2.35, 2.36, 2.39, 2.6, 2.63]}, "next_atom_beyond_those_A": 3.02, "Voronoi_volume_A3": 10.6, "from_the_nearest_Cu_site_A": 1.4, "Bader_charge_e": -0.11}, "host_atoms_well_off_their_sites": 4, "over_the_lowest_form_eV": {"r²SCAN": 0.0}}, {"form": "B", "Cu_atom_farthest_off_a_site": {"height_A": 2.75, "neighbours_A": {"Cu": [2.4, 2.46, 2.46, 2.48, 2.48, 2.5, 2.52, 2.52, 2.53, 2.58, 2.62]}, "next_atom_beyond_those_A": 3.44, "Voronoi_volume_A3": 11.6, "from_the_nearest_Cu_site_A": 1.34, "Bader_charge_e": 0.01}, "host_atoms_well_off_their_sites": 8, "over_the_lowest_form_eV": {"r²SCAN": 0.24}}, {"form": "C", "Cu_atom_farthest_off_a_site": {"height_A": 2.03, "neighbours_A": {"Cu": [2.28, 2.28, 2.31, 2.36, 2.37, 2.42, 2.43, 2.5, 2.56]}, "next_atom_beyond_those_A": 3.21, "Voronoi_volume_A3": 11.0, "from_the_nearest_Cu_site_A": 1.43, "Bader_charge_e": -0.07}, "host_atoms_well_off_their_sites": 7, "over_the_lowest_form_eV": {"r²SCAN": 0.3}}, {"form": "D", "Cu_atom_farthest_off_a_site": {"height_A": 2.57, "neighbours_A": {"Cu": [2.22, 2.22, 2.23, 2.23, 2.24, 2.24, 2.31, 2.39, 2.67]}, "next_atom_beyond_those_A": 3.35, "Voronoi_volume_A3": 9.4, "from_the_nearest_Cu_site_A": 1.78, "Bader_charge_e": -0.17}, "host_atoms_well_off_their_sites": 1, "over_the_lowest_form_eV": {"r²SCAN": 1.13}}], "formation_energy_eV": {"r²SCAN": 1.44, "PBEsol": 1.55, "RPBE": 1.27}, "main_hops": [{"hop": 1, "between_forms": ["A", "C"], "atoms_that_move_A": [["Cu", 1.33], ["Cu", 1.23], ["Cu", 0.99]], "Cu_at_the_top": {"height_A": 1.91, "neighbours_A": {"Cu": [2.3, 2.3, 2.33, 2.33, 2.38, 2.5, 2.53, 2.53, 2.63, 2.95]}, "next_atom_beyond_those_A": 3.39, "Voronoi_volume_A3": 11.4, "Bader_charge_e": -0.04}, "top_over_its_two_ends_eV": {"r²SCAN": [0.33, 0.03]}, "top_over_the_lowest_form_eV": {"r²SCAN": 0.33}}, {"hop": 2, "between_forms": ["A", "B"], "atoms_that_move_A": [["Cu", 1.43], ["Cu", 1.39], ["Cu", 1.38], ["Cu", 1.29], ["Cu", 1.25], ["Cu", 1.19], ["Cu", 1.17], ["Cu", 0.97], ["Cu", 0.87]], "Cu_at_the_top": {"height_A": 2.93, "neighbours_A": {"Cu": [2.35, 2.4, 2.42, 2.43, 2.47, 2.5, 2.53, 2.6, 2.74, 2.82, 2.94]}, "next_atom_beyond_those_A": 3.01, "Voronoi_volume_A3": 11.9, "Bader_charge_e": 0.02}, "top_over_its_two_ends_eV": {"r²SCAN": [0.59, 0.35]}, "top_over_the_lowest_form_eV": {"r²SCAN": 0.59}}, {"hop": 3, "between_forms": ["A", "B"], "atoms_that_move_A": [["Cu", 1.96], ["Cu", 1.8], ["Cu", 1.31], ["Cu", 1.26], ["Cu", 1.23], ["Cu", 1.16], ["Cu", 0.86], ["Cu", 0.83]], "Cu_at_the_top": {"height_A": 2.02, "neighbours_A": {"Cu": [2.18, 2.21, 2.29, 2.29, 2.35, 2.49, 2.55, 2.66]}, "next_atom_beyond_those_A": 2.85, "Voronoi_volume_A3": 11.1, "Bader_charge_e": -0.08}, "top_over_its_two_ends_eV": {"r²SCAN": [0.68, 0.44]}, "top_over_the_lowest_form_eV": {"r²SCAN": 0.68}}], "lowest_route_along_[1-10]": {"hops_in_a_repeat": 2, "repeat_A": {"[1-10]": 5.06, "[55-2]": 0.0}, "highest_hop": 1, "migration_barrier_eV": {"r²SCAN": 0.33, "PBEsol": 0.35, "RPBE": 0.29}}, "lowest_route_along_[55-2]": {"highest_hop": 3, "migration_barrier_eV": {"r²SCAN": 0.68, "PBEsol": 0.67, "RPBE": 0.58}}}], "result": {"in the perfect crystal": {"carried_in_r²SCAN_by": "the Cu vacancy", "activation_energy_eV": {"r²SCAN": 1.96, "PBEsol": 2.07, "RPBE": 1.69}}, "along [1-10]": {"carried_in_r²SCAN_by": "the Cu vacancy", "activation_energy_eV": {"r²SCAN": 1.22, "PBEsol": 1.32, "RPBE": 1.05}}, "along [55-2]": {"carried_in_r²SCAN_by": "the Cu vacancy", "activation_energy_eV": {"r²SCAN": 1.53, "PBEsol": 1.61, "RPBE": 1.31}}, "easiest_direction_less_the_perfect_crystal_eV": {"r²SCAN": -0.75, "PBEsol": -0.75, "RPBE": -0.64}, "agreement": "The methods agree on the sign. In r²SCAN, PBEsol and RPBE the activation energy is lower along the boundary. They span 0.11 eV, or 15% of the largest.", "log10_rates": {"about": "The common logarithm of (kT/h) exp(−E/kT), per second, with that activation energy as E. The prefactor is assumed, and entropies and correlation are left out, so it may be off by a few powers of ten.", "at_100_C": {"easiest direction": {"r²SCAN": -3.6, "PBEsol": -4.9, "RPBE": -1.3, "spread": 3.6}, "perfect crystal": {"r²SCAN": -13.6, "PBEsol": -15.1, "RPBE": -9.9, "spread": 5.2}}, "at_400_C": {"easiest direction": {"r²SCAN": 4.0, "PBEsol": 3.3, "RPBE": 5.3, "spread": 2.0}, "perfect crystal": {"r²SCAN": -1.5, "PBEsol": -2.4, "RPBE": 0.5, "spread": 2.9}}}}, "structures": {"of": "the Cu vacancy, at the boundary, relaxed in r²SCAN", "cell_A": [[7.5851, 0.0, 0.0], [0.0, 13.1378, 0.0], [0.0, 0.0, 24.9664]], "boundary_at_z_A": 12.48, "symbols": "Cu Cu Cu Cu Cu Cu Cu Cu Cu Cu Cu Cu Cu Cu Cu Cu Cu Cu Cu Cu Cu Cu Cu Cu Cu Cu Cu Cu Cu Cu Cu Cu Cu Cu Cu Cu Cu Cu Cu Cu Cu Cu Cu Cu Cu Cu Cu Cu Cu Cu Cu Cu Cu Cu Cu Cu Cu Cu Cu Cu Cu Cu Cu Cu Cu Cu Cu Cu Cu Cu Cu Cu Cu Cu Cu Cu Cu Cu Cu Cu Cu Cu Cu Cu Cu Cu Cu Cu Cu Cu Cu Cu Cu Cu Cu Cu Cu Cu Cu Cu Cu Cu Cu Cu Cu Cu Cu Cu Cu Cu Cu Cu Cu Cu Cu Cu Cu Cu Cu Cu Cu Cu Cu Cu Cu Cu Cu Cu Cu Cu Cu Cu Cu Cu Cu Cu Cu Cu Cu Cu Cu Cu Cu Cu Cu Cu Cu Cu Cu Cu Cu Cu Cu Cu Cu Cu Cu Cu Cu Cu Cu Cu Cu Cu Cu Cu Cu Cu Cu Cu Cu Cu Cu Cu Cu Cu Cu Cu Cu Cu Cu Cu Cu Cu Cu Cu Cu Cu Cu Cu Cu Cu Cu Cu Cu Cu Cu Cu Cu Cu Cu Cu Cu Cu Cu Cu Cu Cu Cu Cu Cu Cu Cu Cu Cu", "lowest_form_A": [[0.0, 7.56, 0.28], [1.26, 2.94, 0.72], [0.0, 10.71, 0.96], [1.26, 5.5, 1.0], [1.26, 12.79, 1.4], [1.26, 6.22, 23.57], [1.26, 12.07, 23.96], [0.0, 4.14, 24.01], [1.26, 9.51, 24.25], [0.0, 0.99, 24.68], [2.53, 7.56, 0.28], [3.79, 2.94, 0.72], [2.53, 10.71, 0.96], [3.79, 5.5, 1.0], [3.79, 12.79, 1.4], [3.79, 6.22, 23.57], [3.79, 12.07, 23.96], [2.53, 4.14, 24.01], [3.79, 9.51, 24.25], [2.53, 0.99, 24.68], [5.06, 7.56, 0.28], [6.32, 2.94, 0.72], [5.06, 10.71, 0.96], [6.32, 5.5, 1.0], [6.32, 12.79, 1.4], [6.32, 6.22, 23.57], [6.32, 12.07, 23.96], [5.06, 4.14, 24.01], [6.32, 9.51, 24.25], [5.06, 0.99, 24.68], [1.26, 8.72, 2.04], [0.0, 1.59, 2.29], [0.0, 4.09, 2.64], [-0.0, 6.67, 3.01], [1.26, 10.97, 3.09], [1.26, 0.13, 3.82], [-0.0, 9.13, 4.17], [1.26, 2.54, 4.24], [1.26, 4.97, 4.62], [-0.0, 11.62, 5.17], [1.25, 7.33, 5.24], [-0.0, 0.9, 5.82], [1.26, 9.83, 6.24], [-0.0, 3.29, 6.25], [0.01, 5.68, 6.7], [1.26, 12.37, 7.26], [0.0, 8.05, 7.33], [1.26, 1.62, 7.88], [1.25, 4.11, 8.24], [-0.0, 10.54, 8.31], [1.25, 8.63, 9.36], [-0.01, 13.03, 9.48], [-0.01, 2.51, 9.84], [-0.0, 5.01, 10.15], [1.25, 10.95, 10.44], [1.25, 6.9, 11.05], [1.25, 1.1, 11.47], [-0.01, 8.98, 11.51], [1.25, 3.66, 11.74], [-0.01, 12.16, 12.18], [-0.01, 5.59, 12.75], [1.25, 10.2, 13.18], [-0.02, 2.45, 13.42], [1.25, 7.65, 13.48], [1.25, 0.36, 13.86], [1.25, 4.44, 14.51], [-0.02, 11.56, 14.75], [-0.01, 9.06, 15.1], [-0.01, 6.47, 15.48], [1.25, 2.18, 15.56], [1.25, 13.02, 16.29], [-0.01, 4.01, 16.65], [1.25, 10.61, 16.71], [1.26, 8.17, 17.08], [-0.01, 1.52, 17.64], [1.26, 5.81, 17.71], [-0.01, 12.25, 18.29], [1.26, 3.29, 18.72], [-0.01, 9.86, 18.72], [-0.0, 7.48, 19.14], [1.26, 0.77, 19.72], [0.0, 5.06, 19.8], [1.26, 11.55, 20.36], [1.26, 9.11, 20.72], [-0.0, 2.57, 20.79], [1.27, 6.7, 21.14], [1.26, 4.41, 21.88], [-0.0, 0.11, 21.96], [-0.0, 10.66, 22.33], [0.0, 8.16, 22.67], [1.26, 2.15, 22.93], [3.79, 8.72, 2.03], [2.53, 1.59, 2.29], [2.53, 4.09, 2.64], [2.53, 6.67, 3.01], [3.79, 10.97, 3.09], [3.79, 0.12, 3.82], [2.53, 9.13, 4.17], [3.79, 2.54, 4.24], [3.79, 4.97, 4.62], [2.52, 11.62, 5.18], [3.78, 7.33, 5.25], [2.52, 0.9, 5.82], [3.78, 9.84, 6.25], [2.52, 3.29, 6.25], [2.5, 5.68, 6.7], [3.78, 12.36, 7.26], [2.5, 8.05, 7.33], [3.79, 1.59, 7.88], [3.77, 4.04, 8.24], [2.51, 10.54, 8.31], [3.74, 6.45, 8.66], [3.77, 8.73, 9.39], [2.51, 13.03, 9.48], [2.51, 2.51, 9.84], [2.49, 5.01, 10.16], [3.78, 10.99, 10.44], [3.77, 6.92, 11.08], [3.78, 1.09, 11.46], [2.51, 8.98, 11.51], [3.77, 3.65, 11.74], [2.51, 12.16, 12.18], [2.51, 5.59, 12.75], [3.77, 10.2, 13.18], [2.51, 2.45, 13.42], [3.78, 7.65, 13.48], [3.78, 0.36, 13.86], [3.78, 4.44, 14.51], [2.51, 11.56, 14.75], [2.52, 9.06, 15.1], [2.52, 6.48, 15.48], [3.78, 2.18, 15.55], [3.77, 13.02, 16.29], [2.52, 4.01, 16.65], [3.78, 10.61, 16.71], [3.78, 8.17, 17.08], [2.52, 1.52, 17.64], [3.79, 5.81, 17.71], [2.52, 12.25, 18.29], [3.79, 3.29, 18.72], [2.52, 9.86, 18.72], [2.53, 7.48, 19.14], [3.78, 0.77, 19.72], [2.53, 5.06, 19.8], [3.79, 11.55, 20.36], [3.79, 9.11, 20.72], [2.53, 2.57, 20.79], [3.8, 6.7, 21.14], [3.79, 4.41, 21.88], [2.52, 0.11, 21.96], [2.53, 10.66, 22.33], [2.53, 8.16, 22.67], [3.79, 2.15, 22.93], [6.32, 8.72, 2.03], [5.06, 1.59, 2.29], [5.06, 4.09, 2.64], [5.05, 6.67, 3.01], [6.32, 10.97, 3.09], [6.32, 0.12, 3.82], [5.05, 9.13, 4.18], [6.32, 2.53, 4.24], [6.32, 4.97, 4.62], [5.05, 11.61, 5.18], [6.32, 7.33, 5.25], [5.05, 0.89, 5.82], [6.32, 9.84, 6.25], [5.05, 3.27, 6.25], [5.05, 5.66, 6.68], [6.32, 12.36, 7.26], [5.04, 8.07, 7.33], [6.31, 1.59, 7.88], [6.31, 4.04, 8.24], [5.05, 10.56, 8.31], [6.33, 6.45, 8.66], [6.31, 8.73, 9.39], [5.05, 13.03, 9.48], [5.04, 2.49, 9.84], [5.04, 5.0, 10.17], [6.31, 10.99, 10.44], [6.31, 6.92, 11.08], [6.31, 1.09, 11.46], [5.04, 8.99, 11.52], [6.3, 3.65, 11.74], [5.04, 12.16, 12.18], [5.04, 5.59, 12.76], [6.31, 10.2, 13.18], [5.04, 2.45, 13.42], [6.31, 7.65, 13.48], [6.31, 0.36, 13.86], [6.31, 4.44, 14.51], [5.04, 11.56, 14.75], [5.04, 9.07, 15.11], [5.05, 6.47, 15.48], [6.3, 2.18, 15.55], [6.3, 13.02, 16.29], [5.05, 4.01, 16.65], [6.31, 10.61, 16.71], [6.31, 8.17, 17.08], [5.04, 1.52, 17.64], [6.32, 5.81, 17.71], [5.04, 12.25, 18.29], [6.31, 3.29, 18.72], [5.05, 9.86, 18.72], [5.06, 7.48, 19.14], [6.31, 0.77, 19.72], [5.06, 5.06, 19.8], [6.32, 11.55, 20.36], [6.32, 9.11, 20.72], [5.05, 2.57, 20.79], [6.32, 6.7, 21.14], [6.32, 4.41, 21.88], [5.05, 0.11, 21.96], [5.06, 10.66, 22.33], [5.06, 8.16, 22.67], [6.32, 2.15, 22.93]], "top_of_the_easiest_route_A": [[0.0, 7.56, 0.28], [1.26, 2.94, 0.72], [0.0, 10.71, 0.96], [1.26, 5.5, 1.0], [1.26, 12.79, 1.4], [1.26, 6.22, 23.57], [1.26, 12.07, 23.96], [0.0, 4.14, 24.01], [1.26, 9.51, 24.25], [0.0, 0.99, 24.68], [2.53, 7.56, 0.28], [3.79, 2.94, 0.72], [2.53, 10.71, 0.96], [3.79, 5.5, 1.0], [3.79, 12.79, 1.4], [3.79, 6.22, 23.57], [3.79, 12.07, 23.96], [2.53, 4.14, 24.01], [3.79, 9.51, 24.25], [2.53, 0.99, 24.68], [5.06, 7.56, 0.28], [6.32, 2.94, 0.72], [5.06, 10.71, 0.96], [6.32, 5.5, 1.0], [6.32, 12.79, 1.4], [6.32, 6.22, 23.57], [6.32, 12.07, 23.96], [5.06, 4.14, 24.01], [6.32, 9.51, 24.25], [5.06, 0.99, 24.68], [1.26, 8.72, 2.03], [0.0, 1.59, 2.29], [-0.0, 4.08, 2.64], [-0.0, 6.67, 3.0], [1.26, 10.97, 3.09], [1.27, 0.13, 3.82], [-0.0, 9.13, 4.17], [1.26, 2.54, 4.25], [1.26, 4.96, 4.61], [-0.0, 11.64, 5.17], [1.27, 7.32, 5.2], [-0.0, 0.9, 5.84], [1.26, 9.86, 6.21], [-0.01, 3.28, 6.26], [-0.01, 5.68, 6.68], [1.27, 12.36, 7.26], [-0.02, 8.08, 7.2], [1.25, 1.59, 7.9], [1.25, 4.07, 8.25], [-0.01, 10.55, 8.26], [1.24, 6.55, 8.68], [-0.01, 12.98, 9.5], [-0.01, 2.51, 9.84], [-0.02, 5.03, 10.18], [1.23, 10.82, 10.43], [1.25, 6.96, 11.08], [1.25, 1.08, 11.46], [-0.01, 8.93, 11.8], [1.24, 3.65, 11.75], [-0.01, 12.13, 12.14], [-0.01, 5.6, 12.76], [1.28, 10.24, 13.23], [-0.02, 2.43, 13.42], [1.27, 7.62, 13.54], [1.25, 0.34, 13.84], [1.25, 4.43, 14.5], [-0.02, 11.57, 14.78], [-0.01, 9.07, 15.11], [-0.01, 6.46, 15.5], [1.25, 2.17, 15.55], [1.25, 13.02, 16.29], [-0.01, 4.0, 16.65], [1.25, 10.61, 16.72], [1.26, 8.17, 17.08], [-0.01, 1.53, 17.64], [1.26, 5.81, 17.72], [-0.01, 12.25, 18.29], [1.26, 3.29, 18.72], [-0.01, 9.86, 18.72], [-0.0, 7.47, 19.15], [1.25, 0.77, 19.72], [0.0, 5.06, 19.8], [1.26, 11.55, 20.36], [1.26, 9.11, 20.73], [-0.0, 2.57, 20.79], [1.27, 6.7, 21.15], [1.27, 4.4, 21.88], [-0.0, 0.11, 21.96], [-0.0, 10.66, 22.33], [0.0, 8.16, 22.68], [1.26, 2.15, 22.93], [3.79, 8.72, 2.03], [2.53, 1.59, 2.29], [2.53, 4.09, 2.64], [2.53, 6.67, 3.0], [3.79, 10.98, 3.09], [3.79, 0.14, 3.82], [2.53, 9.14, 4.16], [3.79, 2.54, 4.25], [3.79, 4.97, 4.62], [2.53, 11.63, 5.16], [3.78, 7.34, 5.24], [2.53, 0.89, 5.84], [3.78, 9.86, 6.24], [2.52, 3.28, 6.26], [2.51, 5.68, 6.68], [3.79, 12.33, 7.28], [2.51, 8.11, 7.33], [3.78, 1.56, 7.91], [3.78, 4.02, 8.25], [2.49, 10.49, 8.33], [3.77, 6.44, 8.65], [3.77, 8.7, 9.4], [2.51, 12.98, 9.5], [2.51, 2.5, 9.85], [2.5, 5.01, 10.18], [3.78, 10.94, 10.43], [3.78, 6.92, 11.09], [3.78, 1.08, 11.46], [2.51, 8.99, 11.53], [3.78, 3.64, 11.75], [2.5, 12.14, 12.13], [2.51, 5.59, 12.75], [3.78, 10.22, 13.19], [2.51, 2.43, 13.41], [3.78, 7.64, 13.5], [3.78, 0.34, 13.84], [3.78, 4.43, 14.5], [2.52, 11.57, 14.78], [2.53, 9.07, 15.12], [2.52, 6.46, 15.5], [3.78, 2.17, 15.54], [3.78, 13.03, 16.3], [2.52, 4.0, 16.64], [3.78, 10.62, 16.73], [3.78, 8.17, 17.09], [2.51, 1.53, 17.64], [3.79, 5.8, 17.72], [2.52, 12.25, 18.29], [3.79, 3.29, 18.72], [2.52, 9.86, 18.72], [2.52, 7.47, 19.15], [3.78, 0.77, 19.72], [2.53, 5.06, 19.8], [3.79, 11.55, 20.36], [3.79, 9.11, 20.73], [2.53, 2.57, 20.79], [3.8, 6.7, 21.15], [3.79, 4.4, 21.88], [2.52, 0.11, 21.96], [2.53, 10.66, 22.33], [2.53, 8.16, 22.68], [3.79, 2.15, 22.93], [6.32, 8.72, 2.03], [5.06, 1.59, 2.29], [5.06, 4.09, 2.64], [5.05, 6.67, 3.0], [6.32, 10.97, 3.09], [6.32, 0.13, 3.82], [5.05, 9.14, 4.16], [6.32, 2.54, 4.25], [6.32, 4.96, 4.61], [5.05, 11.63, 5.16], [6.3, 7.32, 5.2], [5.05, 0.89, 5.84], [6.3, 9.86, 6.21], [5.05, 3.28, 6.26], [5.05, 5.68, 6.68], [6.3, 12.36, 7.26], [5.05, 8.11, 7.33], [6.31, 1.59, 7.9], [6.31, 4.07, 8.25], [5.08, 10.48, 8.33], [6.3, 6.55, 8.68], [7.56, 8.55, 9.53], [5.06, 12.98, 9.51], [5.05, 2.5, 9.85], [5.05, 5.01, 10.18], [6.34, 10.82, 10.43], [6.31, 6.96, 11.08], [6.31, 1.08, 11.46], [5.05, 8.99, 11.52], [6.31, 3.65, 11.75], [5.06, 12.14, 12.13], [5.04, 5.59, 12.75], [6.27, 10.24, 13.23], [5.04, 2.43, 13.41], [6.29, 7.62, 13.54], [6.31, 0.34, 13.84], [6.31, 4.43, 14.5], [5.03, 11.57, 14.78], [5.04, 9.07, 15.13], [5.04, 6.46, 15.5], [6.3, 2.17, 15.55], [6.3, 13.02, 16.29], [5.04, 4.0, 16.64], [6.31, 10.61, 16.72], [6.31, 8.17, 17.08], [5.04, 1.53, 17.64], [6.32, 5.81, 17.72], [5.05, 12.25, 18.29], [6.31, 3.29, 18.72], [5.05, 9.86, 18.72], [5.06, 7.47, 19.15], [6.31, 0.77, 19.72], [5.06, 5.06, 19.8], [6.32, 11.55, 20.36], [6.32, 9.11, 20.73], [5.05, 2.57, 20.79], [6.32, 6.7, 21.15], [6.32, 4.4, 21.88], [5.05, 0.11, 21.96], [5.06, 10.66, 22.33], [5.06, 8.16, 22.68], [6.32, 2.15, 22.93]]}, "notes_on_the_results": {"doubts": ["For the Cu interstitial, at the boundary: its highest hop along [55-2] moves 8 atoms at once, by 10.4 Å in all, in a cell only 7.6 Å wide, so its barrier may depend on that width."]}, "run_times": ["search for forms and paths on the learned potential PET-MAD, 2 runs (215 to 217 atoms): 751 to 4,011 s each on 16 vCPUs (AMD EPYC).", "r²SCAN relaxations of forms, paths and saddles in the DFT code, 23 runs (215 to 217 atoms): 233 to 1,888 s each on 16 vCPUs (AMD EPYC, Intel Xeon).", "search for forms and paths on the learned potential PET-MAD, 13 runs (107 to 217 atoms): 2 to 1,938 s each on 8 vCPUs (AMD EPYC).", "r²SCAN single point, with a search for lower electronic states, in the DFT code, 24 runs (107 to 217 atoms): 30 to 64 s each on one H200.", "PBEsol stresses of the perfect crystal, for its lattice, in the DFT code (1 atoms): 4 s on 16 vCPUs (AMD EPYC).", "PBEsol single point, with a search for lower electronic states, in the DFT code, 9 runs (215 to 217 atoms): 24 to 36 s each on one H200.", "RPBE stresses of the perfect crystal, for its lattice, in the DFT code (1 atoms): 5 s on 16 vCPUs (AMD EPYC).", "RPBE single point, with a search for lower electronic states, in the DFT code, 9 runs (215 to 217 atoms): 25 to 32 s each on one H200.", "r²SCAN relaxations of forms, paths and saddles in the DFT code, 5 runs (107 to 109 atoms): 63 to 643 s each on 8 vCPUs (AMD EPYC).", "PBEsol single point, with a search for lower electronic states, in the DFT code, 5 runs (107 to 109 atoms): 311 to 353 s each on 8 vCPUs (AMD EPYC).", "RPBE single point, with a search for lower electronic states, in the DFT code, 5 runs (107 to 109 atoms): 325 to 378 s each on 8 vCPUs (AMD EPYC).", "r²SCAN single point, with a search for lower electronic states, in the DFT code (109 atoms): 38 s on one H100.", "r²SCAN single point, with a search for lower electronic states, in the DFT code (108 atoms): 371 s on 16 vCPUs (AMD EPYC)."]}